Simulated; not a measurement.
{"formula": "Ba2AuSi2", "space_group": "C2/m", "property": "Bader charges", "method": {"name": "r²SCAN, with Bader's analysis of the density", "program": "our DFT code", "known_error": "In our tests on over 100 crystals, our DFT code's and VASP's mean charges of an element differed by 0.01 e in the median, and by about 0.3 e at most, in perchlorates, where our DFT code's match a calculation with all the electrons."}, "notes": ["Sites are numbered by element in the order of the structure's list, and are given only where an element's atoms differ by 0.05 e or more.", "A Bader charge is not an oxidation state: in a salt it's usually smaller, and in an alloy it also counts how the atoms share the space.", "Our own script averages the atoms' charges, and gives any maximum of the density on a bond between two like atoms of a non-metal or metalloid to those atoms.", "Electrons between the atoms, as in an electride, count as an atom's unless the density has a maximum there.", "The values leave out spin–orbit coupling."], "caution": "The crystal's structure or ground state is in some doubt; see the notes after the results.", "values": {"mean_charges_e": {"Ba": 1.23, "Au": -1.06, "Si": -0.7}, "charges_of_unlike_sites_e": {"Ba1": 1.31, "Ba2": 1.15, "Si1": -0.4, "Si2": -1.0}, "mean_basin_volumes_Å3": {"Ba": 28.7, "Au": 30.3, "Si": 28.4}}, "structure": {"cell": {"a": 12.239, "b": 4.572, "c": 12.615, "beta": 125.07}, "sites": [["Ba", "4i", 0.0714, 0, 0.3469], ["Ba", "4i", 0.2087, 0, 0.0952], ["Au", "4i", 0.2287, 0, 0.6807], ["Si", "4i", 0.3864, 0, 0.4144], ["Si", "4i", 0.5158, 0, 0.1034]], "relaxed_in": "r²SCAN", "starting_structure": "a guess, made by putting other elements into a known structure and scaling its cell"}, "ground_state": {"method": "r²SCAN", "program": "our DFT code", "energy_above_hull_meV_per_atom": 68, "magnetic_order": "none"}, "notes_on_the_results": {"notes": ["The remaining notes are on the crystal's structure and ground state.", "The crystal's relaxation moved far from the starting structure."]}, "run_times": {"this_property": ["Our DFT code, r²SCAN single point with Bader charges (10 atoms, 384 k-points): 16 s on 16 vCPUs (AMD EPYC)."]}}